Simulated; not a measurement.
{"reaction": "Ga(CH3O)2F + CH3OH → Ga(CH3O)3 + HF", "what": "Protolysis in the gas: the CH3O of CH3OH takes the place of F on Ga, and that leaves with its H.", "about": "One reaction of two uncharged molecules in the gas. The first is a precursor for atomic layer or chemical vapour deposition, a fragment of one or the product of its earlier exchanges, and the other a co-reactant, etchant, by-product or radical that it may meet. Such reactions run where doses overlap, and are only analogues of those on a surface. The reaction was listed by rule, so the same pair may react faster in another way, and its molecules may never have been made. Each is taken as a monomer, though some, such as BH3 and many of Al's, dimerise. Formulas show which atoms are joined, and no multiple bonds.", "method": {"program": "PySCF 2.15.1, in Gaussian basis sets with density fitting. Elements beyond Kr have scalar-relativistic core potentials, and lighter ones no relativity.", "search": "The learned potential OrbMol-v2 searched each molecule's shapes, conformers and spins. It sought the path from random guesses with the bonds half made, and by drawing the free molecules together, and followed each saddle down on both sides. Isomers of one complex are taken to interconvert freely.", "structures": "The lowest few forms of each molecule and the lowest path's saddles were relaxed in ωB97X-D3(BJ), in def2-TZVP with def2-SVP on C and H. So were that path's intermediates, and the reactants' complex and the deepest one where the potential binds them by over 34 kJ/mol, in one whole spin. That functional also gave the harmonic vibrations (by finite differences), the dipoles, the Mayer bond orders and the Hirshfeld charges, whose free atoms are spherical, spin-restricted Hartree–Fock ones.", "energies": "Single points on those structures in def2-TZVPD, with no counterpoise correction. ωB97M-V is the main method, and each molecule has the spin that is lowest in it. Open shells are unrestricted, and so is a singlet saddle, pair's complex or molecule with a partly filled d shell, where ωB97X-D3(BJ) finds that lower. Those states were tested for stability only in that functional, from which the others start. The d⁰ molecules of Cr, Ru and Os were tested too, unless a doubt says otherwise, but are taken as open shells only where all four functionals prefer that by 8 kJ/mol or more, since exact exchange favours it. Other singlet molecules are restricted and untested. r²SCAN has no exact exchange, and usually puts barriers too low. Spin–orbit coupling is left out, but for the levels of free O, OH and halogen atoms, which are from separate first-order PBE0 runs in our DFT code.", "CCSD(T)": "On restricted Hartree–Fock orbitals with a frozen core, in def2-TZVPP, plus MP2's change on going to def2-QZVPP. It isn't extrapolated to a complete basis. Transition metals' outer s and p shells, and the d shells of Ga to Br and In to I, are correlated in these valence bases with no counterpoise correction, which overbinds their saddles and complexes (by up to 26 kJ/mol, or 39%, in a few tests in MP2).", "thermal_terms": "Ideal gases at 1 bar, of rigid rotors with unscaled harmonic vibrations, each in one conformer. The entropy of modes under about 100 cm⁻¹ is damped by Grimme's formula. All the methods share these terms.", "rates": "Transition-state theory from the free reactants over each saddle, with Eckart's tunnelling. That is in series with their meeting, as hard spheres 5 Å across, and with the products' parting, by detailed balance with such a meeting (or for a single product, with its falling apart at kT/h). They're forward rates, in the limit of high pressure, with any complex in a steady state. An error of 10 kJ/mol changes one eightfold at 300 °C. The shared entropies' error can be tenfold too, and isn't in the spread."}, "known_errors": ["Against measurements on small molecules, ωB97M-V missed three of our five marks. Its reaction enthalpies are off by 7 kJ/mol on average (8%) in 27 cases with no transition metal, which passed, and by 20 (24%) in 14 with one, which missed. Its 16 rates of abstraction are off threefold on average, which passed. Its 12 other rates are off twentyfold, and their changes between like cases by 106%, which missed. The worst are its only two of transition metals: Ti(NMe2)4 with NH3 is ten million times too slow, for no known reason, and Fe(CO)4 with H2, which changes spin, 20,000 times too fast. Its 20 activation energies are off by 7 kJ/mol (42%), which missed. In that order CCSD(T), which lacks that Ti case, is off by 6%, 16%, elevenfold, eightfold and 21%. Four more cases have no calculated rate. Nearly all the rates are of silanes and germanes, and none is of Mo, W, Ru, Rh or Ir, nor of an exchange between centres, a silylation, an addition to an oxo or a transfer of O.", "In 47 random cases with a rate, most of them small, a separate search from other random starts gave one over ten times higher in 1 (2%), by 300,000 times, and over ten times lower in 2.", "DFT refines only the potential's lowest saddle for a stage, unless that fails. "], "molecules": {"Ga(CH3O)2F": {"spin": "singlet", "reacting_bonds": ["Ga–F 1.76 Å, order 0.95"], "charges_e": ["Ga +0.73"], "dipole_D": 0.44, "symmetry_number": 2}, "CH3OH": {"spin": "singlet", "reacting_bonds": ["H–O 0.96 Å, order 0.98"], "dipole_D": 1.78, "symmetry_number": 1}, "Ga(CH3O)3": {"spin": "singlet", "reacting_bonds": ["Ga–O 1.77 Å, order 1.11"], "charges_e": ["Ga +0.69"], "dipole_D": 0.0, "symmetry_number": 3}, "HF": {"spin": "singlet", "reacting_bonds": ["H–F 0.93 Å, order 0.97"], "dipole_D": 1.9, "symmetry_number": 1}}, "reaction_enthalpy_at_298_K_kJ_mol": {"ωB97M-V": 29.5, "PW6B95-D3(BJ)": 31.2, "PBE0-D3(BJ)": 29.1, "r²SCAN-D4": 31.1, "CCSD(T)": 22.2, "range": "9.0 kJ/mol, 31% of their mean size", "signs": "agree"}, "of_which_zero_point_kJ_mol": -6.6, "reaction_entropy_at_298_K_J_mol_K": -14.9, "ωB97M-V_reaction_free_energy_at_1_bar_kJ_mol": {"100 °C": 35.6, "200 °C": 37.8, "300 °C": 40.0, "400 °C": 42.1}, "paths": [{"whole_spin": "singlet", "tries": 76, "path": "The lowest found. A lower one may exist.", "stages": [{"no_barrier": "On the potential the free products can fall together into the reactants' complex with no barrier. ωB97X-D3(BJ) single points at 20 places on that approach, from +2 to -133 kJ/mol over those molecules in their lowest spins, show none over 4 kJ/mol, though one between two of them wouldn't show, and that functional and basis tend to bind more than ωB97M-V does."}], "lowest_complexes_found": [{"what": "the reactants' complex", "enthalpy_over_the_free_reactants_at_298_K_kJ_mol": {"ωB97M-V": -88.8, "PW6B95-D3(BJ)": -81.5, "PBE0-D3(BJ)": -83.8, "r²SCAN-D4": -89.7, "range": "8.2 kJ/mol, 10% of their mean size", "signs": "agree"}, "entropy_at_298_K_J_mol_K": -150.9, "parting": ["Ga–F 1.79 Å, order 0.91", "H–O 0.97 Å, order 0.94"], "forming": ["Ga–O 2.06 Å, order 0.42", "H–F 2.35 Å, order 0.00"], "charge_on_the_first_reactants_atoms_e": -0.27}]}], "rates": {"no_saddle": "The methods enter only by the reaction's free energy, so their agreement says nothing of the rate's error.", "°C": [100, 200, 300, 400], "log10_rate_constant_cm3_per_molecule_and_s": {"ωB97M-V": [-14.3, -13.4, -12.8, -12.4], "PW6B95-D3(BJ)": [-14.5, -13.6, -13.0, -12.6], "PBE0-D3(BJ)": [-14.2, -13.4, -12.8, -12.4], "r²SCAN-D4": [-14.5, -13.6, -13.0, -12.5], "CCSD(T)": [-13.2, -12.6, -12.2, -11.9], "range": [1.3, 1.0, 0.8, 0.7]}, "ωB97M-V_log10_chance_per_collision": [-4.9, -4.1, -3.6, -3.2], "ωB97M-V_limited_at_300_°C_by": "the products' parting, so this is only a ceiling, and the need to line up can make the real rate far lower"}, "run_times": ["search over shapes, conformers and spins, with the learned potential OrbMol-v2, 4 runs (2 to 16 atoms): 12 to 56 s each on 4 vCPUs (AMD EPYC).", "ωB97X-D3(BJ) relaxations and vibrations, and single points in four functionals, in PySCF, 2 runs (12 to 16 atoms): 510 to 787 s each on 8 vCPUs (AMD EPYC).", "ωB97X-D3(BJ) relaxations and vibrations, and single points in four functionals, in PySCF, 2 runs (2 to 6 atoms): 10 to 31 s each on 4 vCPUs (AMD EPYC).", "search for a reaction's path, with the learned potential OrbMol-v2 (18 atoms): 655 s on 16 vCPUs (AMD EPYC).", "ωB97X-D3(BJ) single points along a path, in PySCF (18 atoms): 311 s on 8 vCPUs (AMD EPYC).", "ωB97X-D3(BJ) relaxation of a complex, its vibrations, and single points in four functionals, in PySCF (18 atoms): 1,409 s on 8 vCPUs (AMD EPYC).", "CCSD(T) in a triple-zeta basis, and MP2 in that and a quadruple-zeta one, in PySCF, 2 runs (12 to 16 atoms): 905 to 3,543 s each on 16 vCPUs (Intel Xeon).", "CCSD(T) in a triple-zeta basis, and MP2 in that and a quadruple-zeta one, in PySCF, 2 runs (2 to 6 atoms): 4 to 21 s each on 4 vCPUs (AMD EPYC)."]}